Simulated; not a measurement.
{"formula": "CaRh3Ge6", "space_group": "Cmcm", "property": "Bader charges", "method": {"name": "r²SCAN, with Bader's analysis of the density", "program": "our DFT code", "known_error": "In our tests on over 100 crystals, our DFT code's and VASP's mean charges of an element differed by 0.01 e in the median, and by about 0.3 e at most, in perchlorates, where our DFT code's match a calculation with all the electrons."}, "notes": ["Sites are numbered by element in the order of the structure's list, and are given only where an element's atoms differ by 0.05 e or more.", "A Bader charge is not an oxidation state: in a salt it's usually smaller, and in an alloy it also counts how the atoms share the space.", "Our own script averages the atoms' charges, and gives any maximum of the density on a bond between two like atoms of a non-metal or metalloid to those atoms.", "Electrons between the atoms, as in an electride, count as an atom's unless the density has a maximum there."], "structure": {"cell": {"a": 7.279, "b": 24.661, "c": 4.049}, "sites": [["Ca", "4c", 0, 0.0864, 0.25], ["Rh", "4c", 0, 0.5386, 0.25], ["Rh", "8g", 0.2021, 0.7093, 0.25], ["Ge", "4c", 0, 0.2519, 0.25], ["Ge", "4c", 0, 0.6325, 0.25], ["Ge", "8g", 0.184, 0.8352, 0.25], ["Ge", "8g", 0.207, 0.4513, 0.25]], "relaxed_in": "r²SCAN", "starting_structure": "a guess, made by putting other elements into a known structure and scaling its cell"}, "values": {"mean_charges_e": {"Ca": 1.41, "Rh": -0.62, "Ge": 0.08}, "charges_of_unlike_sites_e": {"Rh1": -0.68, "Rh2": -0.59, "Ge1": 0.35, "Ge2": 0.42, "Ge3": 0.0, "Ge4": -0.16}, "mean_basin_volumes_Å3": {"Ca": 14.5, "Rh": 17.3, "Ge": 19.2}}, "ground_state": {"method": "r²SCAN", "program": "our DFT code", "energy_above_hull_meV_per_atom": 113, "magnetic_order": "none"}, "run_times": {"this_property": ["Our DFT code, r²SCAN single point with Bader charges (20 atoms, 240 k-points): 36 s on 16 vCPUs (Intel Xeon)."]}}